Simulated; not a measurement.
{"series": "Core-level shifts of the host's atoms around a guest on a site of Cu next to an interstitial H in cuprite Cu₂O", "what_changes": "the guest and the charge, and with them at times the shape or the kind of site", "about": "These values are gathered from the members' own records, and the series may have further members that aren't given here. A pair of members is compared in the methods that have both. The methods disagree on it if two put it in opposite orders, each by more than any stated margin, and it's otherwise too close to tell if one is within that margin. Signs are counted likewise. A percentage is null where the mean size is within the margin. Agreement between methods doesn't show that they're right.", "quantities": [{"quantity": "the Cu 2p shift of the defect's own Cu, or else of the one whose bonds it changes most, or if our count of bonds finds none, of the one within 5.5 Å that has the largest initial-state shift, against its own site in the perfect crystal (or, if it's on none, the mean of the sites), in eV", "methods_and_checks": ["Each is a ΔSCF shift in VASP, with a whole core hole, on r²SCAN's structure in a cell of 120 sites, and is positive for a higher binding energy. A small v is a vacancy. This method missed its lab check: r²SCAN's shifts of hosts' atoms were a mean 56% off those measured for the same bonds at surfaces, at interfaces and in films, mostly too large at charged defects and too small at neutral ones, and its shifts of guests were 89% off. That of Si–H in silicon had the wrong sign, and no metal's line was checked."], "members": [{"member": "Na_Cu–H_i(+1)", "note": "The Cu is on or near a site of its own, 2.6 Å from the nearest part of the defect, and has 2 O at 1.98 to 1.99 Å and 2 Cu at 2.37 to 2.58 Å.", "r²SCAN": 0.28, "HSE06": 0.33, "PBEsol": 0.28}, {"member": "Zn_Cu–H_i(0)", "note": "The Cu is on or near a site of its own, 1.9 Å from the nearest part of the defect, and has 2 O at 1.88 to 1.90 Å and 1 H at 1.94 Å.", "r²SCAN": -0.38, "HSE06": -0.46, "PBEsol": -0.33}], "agreement": {"margin": 0.1, "all methods": {"on_each_member's_sign": {"agree": 2, "disagree": 0}, "on_each_pair's_order": {"agree": 1, "disagree": 0}}, "HSE06 against r²SCAN": {"on_each_member's_sign": {"agree": 2, "disagree": 0}, "on_each_pair's_order": {"agree": 1, "disagree": 0}, "mean_difference": -0.015, "mean_absolute_difference_as_percent_of_the_mean_size": 19.7, "mean_absolute_difference_in_changes_between_members_as_percent_of_their_mean_size": 19.7}, "PBEsol against r²SCAN": {"on_each_member's_sign": {"agree": 2, "disagree": 0}, "on_each_pair's_order": {"agree": 1, "disagree": 0}, "mean_difference": 0.025, "mean_absolute_difference_as_percent_of_the_mean_size": 7.6, "mean_absolute_difference_in_changes_between_members_as_percent_of_their_mean_size": 7.6}}}, {"quantity": "the O 1s shift of any O that is bonded to H, or else of the defect's own O, or else of the one whose bonds it changes most, or if our count of bonds finds none, of the one within 5.5 Å that has the largest initial-state shift, against its own site in the perfect crystal (or, if it's on none, the mean of the sites), in eV", "methods_and_checks": ["Each is a ΔSCF shift in VASP, with a whole core hole, on r²SCAN's structure in a cell of 120 sites, and is positive for a higher binding energy. A small v is a vacancy. This method missed its lab check: r²SCAN's shifts of hosts' atoms were a mean 56% off those measured for the same bonds at surfaces, at interfaces and in films, mostly too large at charged defects and too small at neutral ones, and its shifts of guests were 89% off. That of Si–H in silicon had the wrong sign, and no metal's line was checked."], "members": [{"member": "Na_Cu–H_i(+1)", "note": "The O is on or near a site of its own, 1.0 Å from the nearest part of the defect, and has 1 H at 0.98 Å, 3 Cu at 1.90 to 1.96 Å and 1 Na at 2.32 Å.", "r²SCAN": 2.36, "HSE06": 2.58, "PBEsol": 2.1}, {"member": "Zn_Cu–H_i(0)", "note": "The O is on or near a site of its own, 1.9 Å from the nearest part of the defect, and has 3 Cu at 1.82 to 1.92 Å and 1 Zn at 1.95 Å.", "r²SCAN": -0.45, "HSE06": -0.43, "PBEsol": -0.47}], "agreement": {"margin": 0.1, "all methods": {"on_each_member's_sign": {"agree": 2, "disagree": 0}, "on_each_pair's_order": {"agree": 1, "disagree": 0}}, "HSE06 against r²SCAN": {"on_each_member's_sign": {"agree": 2, "disagree": 0}, "on_each_pair's_order": {"agree": 1, "disagree": 0}, "mean_difference": 0.12, "mean_absolute_difference_as_percent_of_the_mean_size": 8.5, "mean_absolute_difference_in_changes_between_members_as_percent_of_their_mean_size": 7.1}, "PBEsol against r²SCAN": {"on_each_member's_sign": {"agree": 2, "disagree": 0}, "on_each_pair's_order": {"agree": 1, "disagree": 0}, "mean_difference": -0.14, "mean_absolute_difference_as_percent_of_the_mean_size": 10.0, "mean_absolute_difference_in_changes_between_members_as_percent_of_their_mean_size": 8.5}}}]}